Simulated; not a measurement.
{"formula": "Zr6MnAg", "space_group": "I4/mmm", "property": "magnetocrystalline anisotropy and orbital moments", "method": {"name": "r²SCAN with spin–orbit coupling, in the projected form, by second variation, summed by tetrahedra", "program": "dft", "known_error": "On 20 ferromagnetic metals in our tests, given their measured structures and orders, it had the measured easy direction for 16 and the anisotropy constant within a factor of two for 10, but another order can reverse its sign. r²SCAN has no unique form for spins that can tilt. On 60 random magnets with small cells, in the DFT code but with smearing, older PAW data and coarser k-meshes, the spin–orbit part in its multicollinear form, which we trust less, differed from the projected form's by a median of 21%, and had the other sign for 6. In the projected form, second variation came within 10% of self-consistent runs for 56 of the 58 of those that had both."}, "notes": ["In the calculated order, spins are opposed in all of the Mn–Mn pairs at 4.76 Å and in none at 6.73 Å. The real crystal's pattern can be another.", "The anisotropy is for 0 K, and includes the dipolar energy. We haven't tested the orbital moments against measurements.", "An element's sites are numbered as they come in the structure.", "The remaining notes are on the crystal's structure and ground state.", "r²SCAN can give a metal moments that are too large, or that the real one lacks, and can choose the wrong order."], "caution": "Some of these results are doubtful; see the notes after them.", "structure": {"cell": {"a": 4.756, "c": 15.013}, "sites": [["Zr", "4e", 0, 0, 0.2468], ["Zr", "8g", 0, 0.5, 0.1147], ["Mn", "2a", 0, 0, 0], ["Ag", "2b", 0, 0, 0.5]], "relaxed_in": "r²SCAN", "starting_structure": "a guess, made by putting other elements into a known structure and scaling its cell"}, "values": {"anisotropy_constant_MJ_per_m3": 0.051, "anisotropy_energy_meV_per_magnetic_atom": 0.054, "easy_axis": "c", "hard_axis": "[110]", "direction_is_clear_of_the_k_point_error": true, "orbital_moments_μB": {"spins along c": {"Zr1": -0.003, "Mn": 0.004}, "spins along [1 −1 0]": {"Zr1": -0.002, "Mn": -0.01}}}, "ground_state": {"method": "r²SCAN", "program": "dft", "energy_above_hull_meV_per_atom": 106, "magnetic_order": "antiferromagnetic"}, "notes_on_the_results": {"notes": ["Spin–orbit coupling is added to the collinear state by second variation. In r²SCAN the spin moments within atomic spheres are Zr1 ±0.07, Mn ±3.50 μB.", "The easiest direction is c. Spins along [1 −1 0] cost 0.054 meV per magnetic atom more, and along [110], the hardest, 0.117. The barrier between the first two is K = 0.051 MJ/m³, to within about 0.011 from the k-points and how they are summed. The order has less symmetry than the crystal, and this is for the domain whose spins are reversed by the shortest step along [1 −1 1] and kept by that along [111].", "In meV per magnetic atom, the energy along [1 −1 0] less that along c is made of +0.068 from spin–orbit coupling in second variation with smearing, −0.020 from removing the smearing and +0.006 from the dipolar fields between the atoms (without a sample's shape). Half the change in each element's spin–orbit energy is Zr −0.022, Mn +0.165, Ag −0.072. That splits what two elements cause together equally between them, and would add up to the first part if second order were exact.", "Orbital moments are means over a site's atoms, projected on orthogonalised (Löwdin) atomic orbitals, in second variation, and positive where parallel to the atom's spin.", "The elements' parts nearly cancel, so second variation may be far off a self-consistent result.", "The dipolar part is summed over the spin density of the run without spin–orbit coupling. It leaves out each atom's field on itself, taking an atom to be all the points that lie nearest to it. With touching spheres as the atoms, it would be +0.007 meV per magnetic atom, in place of +0.006.", "In its projected form, r²SCAN sees the spin density only along the direction that is being tested, so a tilt of the spins away from that direction has no exchange field.", "The finest k-mesh has 1,296 points. The directions' energies are summed on it by tetrahedra, which have no smearing but converge more slowly with the k-mesh. The density, the spin and orbital moments and the elements' shares have a Gaussian smearing of 0.1 eV. The PAW data and the cutoff, of 528 eV, are the defaults of the DFT code.", "The remaining notes are on the crystal's structure and ground state.", "Against the structure on which the magnetic orders were first compared, the lowest one's relaxation strains the crystal by up to 1.3%."]}, "run_times": {"this_property": ["r²SCAN single point (16 atoms, 162 k-points, spin-polarised): 86 s on 8 vCPUs (Intel Xeon).", "NumPy and SciPy, dipolar sum over the spin density: 14 s on 8 vCPUs (Intel Xeon).", "r²SCAN single point with force-theorem magnetic anisotropy, continued from the converged state (16 atoms, 162 k-points, 1,296-point k-mesh for the non-self-consistent bands, spin-polarised): 15 min on 8 vCPUs (Intel Xeon).", "Together these used 2.2 vCPU-hours."]}}